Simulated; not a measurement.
{"formula": "RaPtPoO6", "space_group": "P312", "property": "Bader charges", "method": {"name": "r²SCAN, with Bader's analysis of the density", "program": "our DFT code", "known_error": "In our tests on over 100 crystals, our DFT code's and VASP's mean charges of an element differed by 0.01 e in the median, and by about 0.3 e at most, in perchlorates, where our DFT code's match a calculation with all the electrons."}, "notes": ["A Bader charge is not an oxidation state: in a salt it's usually smaller, and in an alloy it also counts how the atoms share the space.", "Our own script averages the atoms' charges, and gives any maximum of the density on a bond between two like atoms of a non-metal or metalloid to those atoms.", "The values leave out spin–orbit coupling.", "The remaining notes are on the crystal's structure and ground state.", "Nearly all the compounds of Po and Ra from which the hull is built are copies of like elements' compounds, so a missing competing phase is likelier than usual.", "In our tests on compounds of Rh, Ir, Pd, Pt or Au with oxygen or a halogen, the gap in r²SCAN was typically 30 to 50% narrower than HSE06's, which may itself be too wide."], "values": {"mean_charges_e": {"Ra": 1.75, "Pt": 1.71, "Po": 2.82, "O": -1.05}, "mean_basin_volumes_Å3": {"Ra": 30.6, "Pt": 12.4, "Po": 13.0, "O": 15.8}}, "structure": {"cell": {"a": 5.417, "c": 6.004}, "sites": [["Ra", "1a", 0, 0, 0], ["Pt", "1d", "1/3", "2/3", 0.5], ["Po", "1f", "2/3", "1/3", 0.5], ["O", "6l", 0.0129, 0.3781, 0.6868]], "relaxed_in": "r²SCAN", "starting_structure": "a guess, made by putting other elements into another crystal's structure, with its cell estimated from like compounds, by learned potentials and a fit to DFT's volumes"}, "ground_state": {"method": "r²SCAN", "program": "our DFT code", "energy_above_hull_meV_per_atom": 0, "magnetic_order": "none"}, "run_times": {"this_property": ["Our DFT code, r²SCAN single point with Bader charges (9 atoms, 294 k-points): 37 s on 4 vCPUs (Intel Xeon)."]}}